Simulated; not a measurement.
{"formula": "FrPaS3", "space_group": "Pm-3m", "property": "orbital make-up of the electronic states", "method": {"name": "r²SCAN+rVV10, with Löwdin's projections of the states", "program": "our DFT code", "known_error": "In our tests on 61 crystals, our DFT code and VASP agreed within 0.05 eV on a centre and 1 point on a share nine times in ten, but another choice of orbitals often changes a share by 10 to 60% of itself, and typically moves a centre by 0.1 eV, or by 0.3 for an early metal's d and 0.7 for a metal's p."}, "notes": ["Our DFT code projects the states on free atoms' orbitals, made orthogonal by Löwdin's method, and our own script averages over energy, so counts and shares are approximate.", "A shell's centre is the mean energy of the middle 80% of its filled states, over all its element's atoms, and its marks are the means around their 10% and 90% points. Its count includes its share of the bonds, so a formally empty shell has one too.", "Energies are from the valence-band top, and states are counted down to −12 eV, or −17 for Pa 6d and S 3p. A shell may have gaps between its marks, so its centre is a mean and needn't be a level. Weight in a distant band can pull a mark far out, and the centre too.", "In reality the 5f states of Pa are much changed by spin–orbit coupling and by correlation, which are left out, so their figures are only a rough guide.", "The shares of the highest filled and the lowest empty state are means over any states that are degenerate with them. Those within 0.3 eV can differ, since a flatter band nearby can outweigh that state.", "The rest of the states lies in shells that aren't named, such as most elements' outer s, or in no orbital, as between the atoms. Most metals' empty p shells aren't projected on, so their neighbours' counts and shares take in part of that weight.", "The d shell of Pa is wide enough to take in part of the neighbours' states, so its weight in the filled states can be too high.", "The remaining notes are on the crystal's structure and ground state.", "Nearly all the compounds of Fr from which the hull is built are copies of like elements' compounds, so a missing competing phase is likelier than usual.", "Few compounds of Pa have been made, so a missing competing phase is likelier than usual.", "The gap in r²SCAN+rVV10 is typically 20 to 30% too narrow, by our tests.", "With spin–orbit coupling a gap in r²SCAN+rVV10 is usually too narrow, so it needn't be nearer the real one than the gap without."], "values": {"filled_shells": {"Pa 6d": {"electrons_per_atom": 2.8, "centre_eV": null, "lower_mark_eV": null, "upper_mark_eV": -1.8}, "Pa 5f": {"electrons_per_atom": 1.7, "centre_eV": -1.5, "lower_mark_eV": -3.5, "upper_mark_eV": -0.8}, "S 3p": {"electrons_per_atom": 4.5, "centre_eV": -1.83, "lower_mark_eV": -3.4, "upper_mark_eV": -0.7}}, "shares_within_0.3_eV_of_the_valence_band_top_percent": {"S 3p": 94, "Pa 5f": 5, "the rest": 1}, "shares_within_0.3_eV_of_the_conduction_band_bottom_percent": {"Pa 5f": 93, "Pa 6d": 4, "S 3p": 1, "the rest": 2}, "shares_of_the_highest_filled_state_percent": {"S 3p": 100}, "shares_of_the_lowest_empty_state_percent": {"Pa 5f": 93, "the rest": 7}}, "structure": {"cell": {"a": 5.285}, "sites": [["Fr", "1a", 0, 0, 0], ["Pa", "1b", 0.5, 0.5, 0.5], ["S", "3c", 0, 0.5, 0.5]], "relaxed_in": "r²SCAN+rVV10", "starting_structure": "a guess, made by putting other elements into another crystal's structure, with its cell estimated from like compounds, by learned potentials and a fit to DFT's volumes"}, "ground_state": {"method": "r²SCAN+rVV10", "program": "our DFT code", "energy_above_hull_meV_per_atom": 0, "magnetic_order": "none"}, "notes_on_the_results": {"notes": ["Part of Pa 6d lies far down, among the s bands, which pull its lower mark down to −11.8 eV, and can pull its centre too, which comes out at −4.32 eV, so neither is given as a value."]}, "run_times": {"this_property": ["Our DFT code, r²SCAN+rVV10 single point with density of states (5 atoms, 5×5×5 k-mesh, 11×11×11 k-mesh for the density of states): 19 s on 4 vCPUs (Intel Xeon)."]}}